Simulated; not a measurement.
{"formula": "Ba3Sr2Ti5O15", "space_group": "C2/m", "property": "the electronic and static permittivities, Born charges and optical vibrations at Γ", "method": {"name": "the dielectric response, starting from the crystal as relaxed in HSE06+D3", "program": "our DFT code", "run_in": "HSE06+D3", "by_quantity": ["birefringence: HSE06+D3, of the electrons alone, at long wavelengths; in size", "refractive index: HSE06+D3, of the electrons alone, at long wavelengths"], "in_general": "Perturbation theory gives the electronic permittivity and, except in most magnets, the Born charges. Where it can't take the ground state's functional, another stands in. Harmonic vibrations give the ions' part. Against measurements, r²SCAN's electronic permittivity was typically 5% off (HSE06's 2%), at worst 31% high or 66% low, and the top frequency 3%. Across 120 crystals, r²SCAN's static permittivity was typically 4% off below 20, and 21% above. Our DFT code gives the electrons' response and force constants. A repeat uses VASP. Our own scripts take slopes where runs give only forces or Berry phases, impose symmetry and sum rules, find the modes, and apply Gonze and Lee's formulas.", "caveats": ["Our DFT code calculated the response to a field and the vibrations at Γ by perturbation theory in HSE06+D3, for the relaxed crystal. The force constants come from a coarser k-mesh than usual, and are corrected by the change that r²SCAN shows between the two. The field's k-mesh was a little too coarse. So the response is corrected by two thirds of the change that r²SCAN shows from that mesh to a converged one, since HSE06's electronic permittivity changed by about that share in our tests.", "Those differ slightly, which adds to the error of any difference between the runs, and can by itself fail a check.", "The real crystal has Ba and Sr at random. This is an ordered model of it, in a supercell of five formula units, which isn't cubic."]}, "caution": "Some of these results are doubtful; see the notes after them.", "structure": {"cell": {"a": 16.581, "b": 5.532, "c": 6.775, "beta": 105.8}, "sites": [["Ba", "2a", 0, 0, 0], ["Ba", "4i", 0.4001, 0, 0.6014], ["Sr", "4i", 0.1998, 0, 0.8004], ["Ti", "2c", 0, 0, 0.5], ["Ti", "4i", 0.201, 0, 0.2997], ["Ti", "4i", 0.398, 0, 0.0997], ["O", "2b", 0, 0.5, 0], ["O", "4f", 0.25, 0.25, 0.5], ["O", "4i", 0.1006, 0, 0.3999], ["O", "4i", 0.2993, 0, 0.1987], ["O", "8j", 0.0522, 0.2476, 0.7003], ["O", "8j", 0.1532, 0.2503, 0.0973]], "relaxed_in": "HSE06+D3", "starting_structure": "a guess, made by putting Sr on some of the Ba sites of a supercell of BaTiO3"}, "values": {"electronic_permittivity": 5.29, "static_permittivity": null, "refractive_index": 2.3, "birefringence": 0.003, "lowest_optical_vibration_at_Γ_in_cm⁻¹": -130, "highest_vibration_at_Γ_without_the_longitudinal_shift_in_cm⁻¹": 819, "highest_vibration_at_Γ_with_the_longitudinal_shift_in_cm⁻¹": 819}, "notes_on_the_results": {"notes": ["Our DFT code calculated the response to a field and the vibrations at Γ by perturbation theory in HSE06+D3, for the relaxed crystal. The force constants come from a coarser k-mesh than usual, and are corrected by the change that r²SCAN shows between the two. The field's k-mesh was a little too coarse. So the response is corrected by two thirds of the change that r²SCAN shows from that mesh to a converged one, since HSE06's electronic permittivity changed by about that share in our tests. Uncorrected, its mean is 5.22.", "Electronic permittivity ε∞, with the ions held: 5.29 along b, and from 5.28 to 5.30 in the plane of a and c, with a mean of 5.29. Well below the gap and above the vibrations, the mean gives a refractive index of 2.300, and the birefringence is 0.003.", "Born charges in e, as means over directions, with their range over an element's sites: Ba +2.75, Sr +2.56, Ti +6.87 to +6.94, O −3.22 to −3.18.", "The static permittivity is too unsure to count as a result. A vibration at Γ is imaginary, at 130i cm⁻¹, so in HSE06+D3 the crystal would distort, unless zero-point motion or heat holds it. The ions' response holds only at a minimum. Moving the atoms along the vibration at 130i cm⁻¹ would lower the space group to Cm. From the electrons and the real vibrations alone, the static permittivity would be 8.16 along b, and from 8.24 to 8.56 in the plane of a and c, with a mean of 8.32.", "Optical vibrations at Γ, without the longitudinal shift, run from 130i to 819 cm⁻¹, and number 72. Other imaginary ones lie at 129i and 127i cm⁻¹. The lowest one's kinetic energy is 56% O and 43% Ti, and the highest one's 97% O. With the field that a long polar wave brings, the polar vibrations reach 817 cm⁻¹ at most, so the highest frequency is still the 819 of one that isn't polar.", "By site, the lowest vibration's kinetic energy is 18% Ti2, 17% Ti3, 13% O6 and 12% O5."], "on_the_method": {"caveats": ["The static permittivity is too unsure to count as a result. A vibration at Γ is imaginary, at 130i cm⁻¹, so in HSE06+D3 the crystal would distort, unless zero-point motion or heat holds it.", "Other imaginary ones lie at 129i and 127i cm⁻¹."]}}, "run_times": {"this_calculation": ["Our DFT code, HSE06+D3 DFPT Γ-point phonons with their ground state (25 atoms, 15 k-points): 15 min on 16 vCPUs (AMD EPYC).", "Our DFT code, r²SCAN DFPT Γ-point phonons with their ground state, 2 runs (25 atoms): 59 s (15 k-points) and 79 s (60 k-points) on 16 vCPUs (AMD EPYC).", "Our DFT code, HSE06 single point (25 atoms, 16 k-points): 14 s on 16 vCPUs (AMD EPYC).", "Our DFT code, HSE06 DFPT permittivity and Born charges with their ground state (25 atoms, 16 k-points): 8.8 min on 16 vCPUs (AMD EPYC).", "Our DFT code, r²SCAN DFPT permittivity and Born charges with their ground state (25 atoms, 16 k-points): 51 s on 16 vCPUs (AMD EPYC).", "Our DFT code, r²SCAN DFPT permittivity and Born charges with their ground state (25 atoms, 60 k-points, further k-points of its own for the field's response): 35 s on 16 vCPUs (AMD EPYC).", "Together these used 7.5 vCPU-hours."]}}